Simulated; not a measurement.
{"reaction": "HfH3Cl + H2 → HfH4 + HCl", "what": "Hydrogenolysis in the gas: one H of H2 takes the place of Cl on Hf, and that leaves with the other.", "about": "One reaction of two uncharged molecules in the gas. The first is a precursor for atomic layer or chemical vapour deposition, a fragment of one or the product of its earlier exchanges, and the other a co-reactant, etchant, by-product or radical that it may meet. Such reactions run where doses overlap, and are only analogues of those on a surface. The reaction was listed by rule, so the same pair may react faster in another way, and its molecules may never have been made. Each is taken as a monomer, though some, such as BH3 and many of Al's, dimerise. Formulas show which atoms are joined, and no multiple bonds.", "method": {"program": "PySCF 2.15.1, in Gaussian basis sets with density fitting. Elements beyond Kr have scalar-relativistic core potentials, and lighter ones no relativity.", "search": "The learned potential OrbMol-v2 searched each molecule's shapes, conformers and spins. It sought the path from random guesses with the bonds half made, and by drawing the free molecules together, and followed each saddle down on both sides. Isomers of one complex are taken to interconvert freely.", "structures": "The lowest few forms of each molecule and the lowest path's saddles were relaxed in ωB97X-D3(BJ), in def2-TZVP with def2-SVP on C and H. So were that path's intermediates, and the reactants' complex and the deepest one where the potential binds them by over 34 kJ/mol, in one whole spin. That functional also gave the harmonic vibrations (by finite differences), the dipoles, the Mayer bond orders and the Hirshfeld charges, whose free atoms are spherical, spin-restricted Hartree–Fock ones.", "energies": "Single points on those structures in def2-TZVPD, with no counterpoise correction. ωB97M-V is the main method, and each molecule has the spin that is lowest in it. Open shells are unrestricted, and so is a singlet saddle, pair's complex or molecule with a partly filled d shell, where ωB97X-D3(BJ) finds that lower. Those states were tested for stability only in that functional, from which the others start. The d⁰ molecules of Cr, Ru and Os were tested too, unless a doubt says otherwise, but are taken as open shells only where all four functionals prefer that by 8 kJ/mol or more, since exact exchange favours it. Other singlet molecules are restricted and untested. r²SCAN has no exact exchange, and usually puts barriers too low. Spin–orbit coupling is left out, but for the levels of free O, OH and halogen atoms, which are from separate first-order PBE0 runs in our DFT code.", "CCSD(T)": "On restricted Hartree–Fock orbitals with a frozen core, in def2-TZVPP, plus MP2's change on going to def2-QZVPP. It isn't extrapolated to a complete basis. Transition metals' outer s and p shells, and the d shells of Ga to Br and In to I, are correlated in these valence bases with no counterpoise correction, which overbinds their saddles and complexes (by up to 26 kJ/mol, or 39%, in a few tests in MP2).", "thermal_terms": "Ideal gases at 1 bar, of rigid rotors with unscaled harmonic vibrations, each in one conformer. The entropy of modes under about 100 cm⁻¹ is damped by Grimme's formula. All the methods share these terms.", "rates": "Transition-state theory from the free reactants over each saddle, with Eckart's tunnelling. That is in series with their meeting, as hard spheres 5 Å across, and with the products' parting, by detailed balance with such a meeting (or for a single product, with its falling apart at kT/h). They're forward rates, in the limit of high pressure, with any complex in a steady state. An error of 10 kJ/mol changes one eightfold at 300 °C. The shared entropies' error can be tenfold too, and isn't in the spread."}, "known_errors": ["Against measurements on small molecules, ωB97M-V missed three of our five marks. Its reaction enthalpies are off by 7 kJ/mol on average (8%) in 27 cases with no transition metal, which passed, and by 20 (24%) in 14 with one, which missed. Its 16 rates of abstraction are off threefold on average, which passed. Its 12 other rates are off twentyfold, and their changes between like cases by 106%, which missed. The worst are its only two of transition metals: Ti(NMe2)4 with NH3 is ten million times too slow, for no known reason, and Fe(CO)4 with H2, which changes spin, 20,000 times too fast. Its 20 activation energies are off by 7 kJ/mol (42%), which missed. In that order CCSD(T), which lacks that Ti case, is off by 6%, 16%, elevenfold, eightfold and 21%. Four more cases have no calculated rate. Nearly all the rates are of silanes and germanes, and none is of Mo, W, Ru, Rh or Ir, nor of an exchange between centres, a silylation, an addition to an oxo or a transfer of O.", "In 47 random cases with a rate, most of them small, a separate search from other random starts gave one over ten times higher in 1 (2%), by 300,000 times, and over ten times lower in 2.", "DFT refines only the potential's lowest saddle for a stage, unless that fails. "], "molecules": {"HfH3Cl": {"spin": "singlet", "reacting_bonds": ["Hf–Cl 2.32 Å, order 1.15"], "charges_e": ["Hf +0.72"], "dipole_D": 0.52, "symmetry_number": 3}, "H2": {"spin": "singlet", "reacting_bonds": ["H–H 0.76 Å, order 1.00"], "dipole_D": 0.0, "symmetry_number": 2}, "HfH4": {"spin": "singlet", "reacting_bonds": ["Hf–H 1.85 Å, order 0.96"], "charges_e": ["Hf +0.76"], "dipole_D": 0.01, "symmetry_number": 12}, "HCl": {"spin": "singlet", "reacting_bonds": ["H–Cl 1.28 Å, order 0.99"], "dipole_D": 1.26, "symmetry_number": 1}}, "reaction_enthalpy_at_298_K_kJ_mol": {"ωB97M-V": 210.1, "PW6B95-D3(BJ)": 215.5, "PBE0-D3(BJ)": 211.1, "r²SCAN-D4": 221.9, "CCSD(T)": 216.1, "range": "11.8 kJ/mol, 5% of their mean size", "signs": "agree"}, "of_which_zero_point_kJ_mol": 1.8, "reaction_entropy_at_298_K_J_mol_K": 8.9, "ωB97M-V_reaction_free_energy_at_1_bar_kJ_mol": {"100 °C": 206.9, "200 °C": 206.3, "300 °C": 205.9, "400 °C": 205.6}, "paths": [{"whole_spin": "singlet", "tries": 64, "path": "The lowest found. A lower one may exist.", "stages": [{"no_barrier": "On the potential the free products can fall together into the reactants' complex with no barrier. ωB97X-D3(BJ) single points at 20 places on that approach, from +1 to -239 kJ/mol over those molecules in their lowest spins, show none over 4 kJ/mol, though one between two of them wouldn't show, and that functional and basis tend to bind more than ωB97M-V does."}]}], "rates": {"no_saddle": "The methods enter only by the reaction's free energy, so their agreement says nothing of the rate's error.", "°C": [100, 200, 300, 400], "log10_rate_constant_cm3_per_molecule_and_s": {"ωB97M-V": [-38.4, -32.1, -28.1, -25.2], "PW6B95-D3(BJ)": [-39.1, -32.7, -28.6, -25.6], "PBE0-D3(BJ)": [-38.5, -32.2, -28.2, -25.3], "r²SCAN-D4": [-40.0, -33.4, -29.1, -26.1], "CCSD(T)": [-39.2, -32.8, -28.6, -25.7], "range": [1.6, 1.3, 1.0, 0.9]}, "ωB97M-V_log10_chance_per_collision": [-29.5, -23.4, -19.4, -16.5], "ωB97M-V_limited_at_300_°C_by": "the products' parting, so this is only a ceiling, and the need to line up can make the real rate far lower"}, "run_times": ["search over shapes, conformers and spins, with the learned potential OrbMol-v2, 4 runs (2 to 5 atoms): 10 to 21 s each on 4 vCPUs (AMD EPYC, Intel Xeon).", "ωB97X-D3(BJ) relaxations and vibrations, and single points in four functionals, in PySCF, 4 runs (2 to 5 atoms): 8 to 71 s each on 4 vCPUs (AMD EPYC).", "search for a reaction's path, with the learned potential OrbMol-v2 (7 atoms): 165 s on 16 vCPUs (AMD EPYC).", "ωB97X-D3(BJ) single points along a path, in PySCF (7 atoms): 61 s on 4 vCPUs (AMD EPYC).", "CCSD(T) in a triple-zeta basis, and MP2 in that and a quadruple-zeta one, in PySCF, 4 runs (2 to 5 atoms): 4 to 83 s each on 4 vCPUs (AMD EPYC, Intel Xeon)."]}